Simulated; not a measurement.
{"series": "On amorphous SiO₂ with 1.4 free OH per nm², M(CH₃)₃ converts the oxide: one Si atom leaves with CH₃ ligands, and the rest of the reagent stays", "what_changes": "the central atom M", "about": "These values are gathered from the members' own records, and the series may have further members that aren't given here. A pair of members is compared in the methods that have both. The methods disagree on it if two put it in opposite orders, each by more than any stated margin, and it's otherwise too close to tell if one is within that margin. Signs are counted likewise. A percentage is null where the mean size is within the margin. Agreement between methods doesn't show that they're right.", "quantities": [{"quantity": "the energy of the conversion, in eV", "methods_and_checks": ["A model of a step in thermal atomic layer etching. Materials and reagents are varied systematically, so this pair needn't be a known or workable etch. Each value is the energy of its equation's right side less the left, so a large positive one is a very unfavourable step. What isn't in square brackets is a gas. Each gas is the one written molecule, though some would condense or form dimers, as those of Al and Ga do strongly. A conversion counts from the free reagent and the bare surface, so it includes the binding of all that stays. The merely adsorbed reagent may lie far lower, so a negative value doesn't show that the oxide is etched. Plane-wave PAW DFT, with no zero-point terms. Learned potentials proposed the structures, r²SCAN+rVV10 converged them, and any other method is a single point on those. RPBE has no dispersion term, so can put a state that dispersion binds, as it does a large adsorbed molecule, far too high. This sort of step hasn't been checked against measurements on surfaces. With two or more ligands on the atom, one search alone can miss a far lower form. "], "members": [{"member": "Al", "note": "[surface] + 2 Al(CH₃)₃ → [converted surface, 2 CH₃] + Si(CH₃)₄. In the converted surface, 1 of the surface's own O has changed site. That state's energy includes this, on which the methods can differ much. By a learned potential, the surface with 2 Al in place of its Si atom, and 2 CH₃ adsorbed is metastable by about 2.1 eV. The reacting Si is in a strained three-membered ring, so it's probably more reactive than most of a silica surface. The whole face can rebuild to a lower form. Its own record lists a doubt.", "r²SCAN+rVV10": -5.16, "HSE06-D3(BJ)": -5.12, "rev-vdW-DF2": -4.69, "RPBE": -3.65, "ωB97M-V": -4.94}, {"member": "B", "note": "[surface] + 2 B(CH₃)₃ → [converted surface, 2 CH₃] + Si(CH₃)₄. In the converted surface, 1 of the surface's own O has changed site. That state's energy includes this, on which the methods can differ much. By a learned potential, the surface with 2 B in place of its Si atom, and 2 CH₃ adsorbed is metastable by about 0.5 eV. The reacting Si is in a strained three-membered ring, so it's probably more reactive than most of a silica surface. The whole face can rebuild to a lower form. Its own record lists a doubt.", "r²SCAN+rVV10": -2.38, "HSE06-D3(BJ)": -2.5, "rev-vdW-DF2": -2.31, "RPBE": -1.74, "ωB97M-V": -2.36}, {"member": "Ga", "note": "[surface] + 2 Ga(CH₃)₃ → [converted surface, 2 CH₃] + Si(CH₃)₄. In the converted surface, 1 of the surface's own O has changed site. That state's energy includes this, on which the methods can differ much. By a learned potential, the surface with 2 Ga in place of its Si atom, and 2 CH₃ adsorbed is metastable by about 0.7 eV. The reacting Si is in a strained three-membered ring, so it's probably more reactive than most of a silica surface. The whole face can rebuild to a lower form. Its own record lists a doubt.", "r²SCAN+rVV10": -1.88, "HSE06-D3(BJ)": -1.88, "rev-vdW-DF2": -1.54, "RPBE": -0.45, "ωB97M-V": -1.69}, {"member": "In", "note": "[surface] + 2 In(CH₃)₃ → [converted surface, 2 CH₃] + Si(CH₃)₄. By a learned potential, the surface with 2 In in place of its Si atom, and 2 CH₃ adsorbed is metastable by about 0.8 eV. The reacting Si is in a strained three-membered ring, so it's probably more reactive than most of a silica surface. The whole face can rebuild to a lower form. Its own record lists a doubt.", "r²SCAN+rVV10": -2.05, "HSE06-D3(BJ)": -1.88, "rev-vdW-DF2": -1.7, "RPBE": -0.53, "ωB97M-V": -1.76}], "agreement": {"margin": 0.03, "all methods but RPBE": {"on_each_member's_sign": {"agree": 4, "disagree": 0}, "on_each_pair's_order": {"agree": 5, "disagree": 0, "too_close_to_tell": 1}}, "all methods": {"on_each_member's_sign": {"agree": 4, "disagree": 0}, "on_each_pair's_order": {"agree": 5, "disagree": 0, "too_close_to_tell": 1}}, "HSE06-D3(BJ) against r²SCAN+rVV10": {"on_each_member's_sign": {"agree": 4, "disagree": 0}, "on_each_pair's_order": {"agree": 5, "disagree": 0, "too_close_to_tell": 1}, "mean_difference": 0.0225, "mean_absolute_difference_as_percent_of_the_mean_size": 2.9, "mean_absolute_difference_in_changes_between_members_as_percent_of_their_mean_size": 8.9}, "rev-vdW-DF2 against r²SCAN+rVV10": {"on_each_member's_sign": {"agree": 4, "disagree": 0}, "on_each_pair's_order": {"agree": 6, "disagree": 0}, "mean_difference": 0.307, "mean_absolute_difference_as_percent_of_the_mean_size": 10.7, "mean_absolute_difference_in_changes_between_members_as_percent_of_their_mean_size": 11.9}, "ωB97M-V against r²SCAN+rVV10": {"on_each_member's_sign": {"agree": 4, "disagree": 0}, "on_each_pair's_order": {"agree": 6, "disagree": 0}, "mean_difference": 0.18, "mean_absolute_difference_as_percent_of_the_mean_size": 6.3, "mean_absolute_difference_in_changes_between_members_as_percent_of_their_mean_size": 8.3}, "RPBE against r²SCAN+rVV10": {"on_each_member's_sign": {"agree": 4, "disagree": 0}, "on_each_pair's_order": {"agree": 6, "disagree": 0}, "mean_difference": 1.27, "mean_absolute_difference_as_percent_of_the_mean_size": 44.5, "mean_absolute_difference_in_changes_between_members_as_percent_of_their_mean_size": 26.7}}}]}